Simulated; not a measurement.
{"title": "Ordered monolayers of R–COOH (R = phenyl) on bare monoclinic HfO₂(001)", "method": "Plane-wave PAW DFT in VASP 6.6.1, at 0 K with no vibrations. rev-vdW-DF2 relaxed the structures, and r²SCAN+rVV10, optB88-vdW and BEEF-vdW are single points on those. The three vdW-DFs use VASP's recommended PAW datasets at 500 eV, and r²SCAN+rVV10 harder ones at 600 eV. The single points have real-space projectors, a dipole correction and on a metal a finer mesh of k-points than the relaxations. Smearing is Gaussian, of 0.15 eV on a metal and otherwise 0.03, and energies are extrapolated to none. At each density, rigid molecules with extended chains were packed from random starts, the learned potential PET-MAD-S with D3 relaxed and varied the best of those, and DFT relaxed the lowest few. The free molecule is the lowest of up to four conformers, with its chain extended. A second search on the potential began from the lowest arrangements of the heads and their protons that it had found with ethyl tails.", "known_errors": "This kind of calculation missed our marks against measured monolayers, each of which was compared at its measured density, or else at the one with the lowest energy per molecule. For 33 layers the change of work function was off by 0.5 to 0.6 eV (69 to 87%, by the functional), mostly too negative, which is about as poor as guessing one value. Only 8 of those were measured from a clean face, and there rev-vdW-DF2 was off by 0.4 eV (56%). The tilts of 22 were off by 23° (109%), mostly too large. The thicknesses of 13 were off by 18%, and the densities of 18 by 19%, both mostly too small. The energies are unchecked. A second, harder search of 55 random layers found a packing over 0.1 eV lower for 3 of them, by up to 0.3 eV (16%). It moved their changes of work function, which depend strongly on the packing, by about 0.14 eV (12%) on average, and by up to 1.6 eV. Finer k-points moved 16 layers' energies by at most 0.02 eV (0.3% on average). The layer is a perfect crystal with at most three molecules in its cell, on a flat face. So small a cell can space the heads unevenly, which overstates a layer's crowding. A real layer has disordered chains, domains and pinholes, and may rebuild the face, as thiolates do on Cu, Ag and Au by binding adatoms. The search started from the stated form of the head, with acidic protons free to move, so another form may be lower. No barrier to forming the layer, or to its falling apart, was calculated. The energies leave out the entropy that a gas loses on binding, and any solvent, so they don't by themselves say which density forms. ", "face": {"name": "bare monoclinic HfO₂(001)", "made": "The slab was cut from the bulk crystal, with 4 trilayers, of which the lowest is held. Its back is bare and relaxed. It keeps the lattice constants of r²SCAN+rVV10, and was relaxed again in each layer's own cell.", "reference": "In some cells the clean face takes another form, which in rev-vdW-DF2 lowers its energy by 0.26 eV per nm², and changes its work function by +0.32 eV. The energies and changes of work function all count from that form, whose gain per area and vacuum level are from runs in one such cell."}, "molecule": {"formula": "C₇H₆O₂", "smiles": "OC(=O)c1ccccc1", "R": "phenyl"}, "equation": "R–COOH → RCOO* + H*", "notation": "* marks what is on the face, and a negative energy is downhill from the clean face and the gas. The H* is on one of the face's anions. A tilt is from the face's normal, and the thickness runs from the clean face's highest atom to each molecule's highest, both other than H, and is averaged over the cell's molecules. The change of work function is that of the vacuum level over the face, against that under the slab. It leaves out band bending.", "layers": [{"molecules_per_nm²": 3.79, "area_per_molecule_Å²": 26.4, "molecules_in_the_cell": 2, "k_points": "3×2", "energy_of_the_equation_per_molecule_eV": {"rev-vdW-DF2": -2.62, "r²SCAN+rVV10": -2.93, "optB88-vdW": -2.89, "BEEF-vdW": -1.96}, "energy_per_area_in_rev-vdW-DF2_eV_per_nm²": -9.9, "change_of_work_function_eV": {"rev-vdW-DF2": -2.6, "r²SCAN+rVV10": -2.67, "optB88-vdW": -2.62, "BEEF-vdW": -2.57}, "tilt_of_each_tail_degrees": [30, 30], "thickness_Å": 4.9, "each_molecule's_bonds_to_the_face_Å": ["O–Hf 2.25, O–Hf 2.27, O–Hf 2.47", "O–Hf 2.25, O–Hf 2.27, O–Hf 2.48"], "packings_relaxed_with_the_potential": 461, "DFT's_other_packings_above_it_eV_per_molecule": [0.0, 0.13], "notes_on_the_results": {"doubts": ["One of the face's O has moved by 0.8 Å under the layer, and the values include that change of the face."]}}, {"molecules_per_nm²": 2.53, "area_per_molecule_Å²": 39.6, "molecules_in_the_cell": 2, "k_points": "2×3", "energy_of_the_equation_per_molecule_eV": {"rev-vdW-DF2": -2.8, "r²SCAN+rVV10": -3.13, "optB88-vdW": -3.04, "BEEF-vdW": -2.29}, "energy_per_area_in_rev-vdW-DF2_eV_per_nm²": -7.1, "change_of_work_function_eV": {"rev-vdW-DF2": -2.34, "r²SCAN+rVV10": -2.38, "optB88-vdW": -2.36, "BEEF-vdW": -2.3}, "tilt_of_each_tail_degrees": [28, 29], "thickness_Å": 5.0, "each_molecule's_bonds_to_the_face_Å": ["O–Hf 2.11, O–Hf 2.24", "O–Hf 2.07, O–Hf 2.27"], "packings_relaxed_with_the_potential": 403, "DFT's_other_packings_above_it_eV_per_molecule": [0.16, 0.3], "notes_on_the_results": {"doubts": ["One of the face's O has moved by 2.1 Å under the layer, and the values include that change of the face."]}}], "between_the_densities": {"molecules_per_nm²_with_the_lowest_energy_per_molecule": {"rev-vdW-DF2": 2.53, "r²SCAN+rVV10": 2.53, "optB88-vdW": 2.53, "BEEF-vdW": 2.53}, "one_density_is_within_0.05_eV_of_the_lowest_in_every_method": true, "energy_of_each_added_molecule_eV": {"from 2.53 to 3.79 per nm²": {"rev-vdW-DF2": -2.3, "r²SCAN+rVV10": -2.5, "optB88-vdW": -2.6, "BEEF-vdW": -1.3}}, "note": "An added molecule's energy is a small difference between two layers, which magnifies their errors several times."}, "structure_of_one_layer": {"molecules_per_nm²": 3.79, "cell_Å": [[5.089, 0.0, 0.0], [0.0, 10.368, 0.0], [0.0, 0.0, 36.0]], "atoms_Å": ["O 4.04 3.69 1.00 held", "O 1.29 1.03 1.26 held", "Hf 2.81 4.95 1.89 held", "Hf 0.11 2.40 2.10 held", "O 1.55 3.67 2.67 held", "O 3.63 1.30 3.00 held", "O 3.94 3.96 3.57", "O 0.87 1.60 4.00", "Hf 2.48 2.81 4.46", "Hf 4.75 0.22 4.83", "O 1.25 4.18 5.28", "O 3.18 1.30 5.75", "O 3.61 3.85 6.16", "O 0.44 0.96 6.68", "Hf 2.08 4.95 7.11", "Hf 4.31 2.37 7.47", "O 0.87 3.53 7.91", "O 2.77 1.30 8.39", "O 3.19 3.95 8.79", "O 0.02 1.57 9.30", "Hf 1.64 2.74 9.75", "Hf 3.96 0.17 10.13", "O 0.48 4.19 10.56", "O 2.15 0.95 10.90", "O 4.04 8.87 1.00 held", "O 1.29 6.22 1.26 held", "Hf 2.81 10.13 1.89 held", "Hf 0.11 7.58 2.10 held", "O 1.55 8.85 2.67 held", "O 3.63 6.48 3.00 held", "O 3.94 9.15 3.57", "O 0.87 6.79 4.00", "Hf 2.48 7.99 4.46", "Hf 4.75 5.40 4.83", "O 1.25 9.37 5.28", "O 3.18 6.49 5.75", "O 3.61 9.03 6.16", "O 0.44 6.14 6.68", "Hf 2.08 10.14 7.11", "Hf 4.31 7.55 7.47", "O 0.87 8.72 7.91", "O 2.77 6.48 8.39", "O 3.19 9.13 8.79", "O 0.02 6.75 9.30", "Hf 1.64 7.92 9.75", "Hf 3.96 5.35 10.13", "O 0.48 9.38 10.56", "O 2.15 6.14 10.90", "O 4.41 6.76 11.86", "C 3.93 7.90 12.12", "O 3.11 8.56 11.34", "C 4.32 8.55 13.40", "C 3.61 9.66 13.88", "C 3.98 10.25 15.09", "C 5.06 9.74 15.81", "C 5.77 8.63 15.33", "C 5.40 8.04 14.13", "H 2.77 10.05 13.30", "H 3.42 11.11 15.46", "H 5.35 10.21 16.75", "H 6.63 8.25 15.89", "H 5.95 7.18 13.73", "O 3.11 3.37 11.34", "C 3.93 2.72 12.12", "O 4.41 1.58 11.86", "C 4.32 3.37 13.39", "C 5.41 2.86 14.12", "C 5.78 3.45 15.33", "C 5.06 4.55 15.81", "C 3.98 5.06 15.09", "C 3.61 4.47 13.88", "H 5.95 2.00 13.72", "H 6.63 3.07 15.88", "H 5.35 5.03 16.75", "H 3.42 5.92 15.46", "H 2.76 4.86 13.30", "H 1.45 0.22 10.88", "H 1.45 5.40 10.88"]}, "run_times": ["rev-vdW-DF2 relaxation of a molecule in VASP, with the learned potential PET-MAD-S choosing the steps (15 atoms): 346 s on 32 vCPUs (AMD EPYC).", "single points of a molecule in VASP, in rev-vdW-DF2, optB88-vdW, BEEF-vdW (15 atoms): 244 s on 32 vCPUs (AMD EPYC).", "single points of a molecule in VASP, in r²SCAN+rVV10 (15 atoms): 182 s on 32 vCPUs (AMD EPYC).", "search over packings with the learned potential PET-MAD-S and D3, 13 runs (70 to 102 atoms): 471 to 1,156 s each on 32 vCPUs (AMD EPYC, Intel Xeon).", "rev-vdW-DF2 relaxation in VASP, with the learned potential PET-MAD-S choosing the steps, 8 runs (72 to 102 atoms): 377 to 2,067 s each on 32 vCPUs (AMD EPYC).", "rev-vdW-DF2 relaxation in VASP, with the learned potential PET-MAD-S choosing the steps, 4 runs (48 atoms): 321 to 1,194 s each on 16 vCPUs (AMD EPYC).", "single points in VASP, in rev-vdW-DF2, optB88-vdW, BEEF-vdW, 3 runs (72 to 102 atoms): 422 to 835 s each on 32 vCPUs (AMD EPYC).", "single points in VASP, in r²SCAN+rVV10, 4 runs (48 to 102 atoms): 626 to 1,621 s each on 32 vCPUs (AMD EPYC).", "single points in VASP, in rev-vdW-DF2, with spin, 2 runs (78 to 102 atoms): 564 to 955 s each on 32 vCPUs (AMD EPYC, Intel Xeon).", "single points in VASP, in rev-vdW-DF2, optB88-vdW, BEEF-vdW (48 atoms): 645 s on 16 vCPUs (AMD EPYC)."]}